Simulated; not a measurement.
{"reaction": "MoO2(acac)2 + cyclo[NHSiH2NHSiH2] → MoO(cyclo[NSiH2NHSiH2])(acac)2(OH)", "site": "cyclo[NHSiH2NHSiH2] stands for a silazane ring of two Si. The surface is silicon nitride.", "what": "Addition across Mo=O. It breaks H–N, and makes Mo–N and H–O.", "abbreviations": {"acac": "acetylacetonate, C5H7O2"}, "about": "In area-selective deposition, unwanted growth often starts at a few sites or flaws of the surface that should stay bare. This is one first reaction at such a site, of a precursor, a fragment of one, an inhibitor, a co-reactant or a by-product. The second reactant is a small molecule that stands for one site of a surface, and its other groups only cap the bonds that would go on into the solid. It's free in the gas, so it lacks the solid's stiffness, crowding and neighbouring sites, and a cap that bends round and binds can set a value or a trend. Each molecule is taken as a monomer, though some dimerise, as many of Al's do. The entropies and rates are those of two free molecules, so they don't give a chance of sticking to a surface. The reaction was listed by rule, so the same pair may react faster in another way, and its molecules may never have been made. A complex may be held by a cap, and needn't be the lowest. Formulas show which atoms were joined at the start, and no multiple bonds.", "method": {"program": "PySCF 2.15.1, in Gaussian basis sets with density fitting. Elements beyond Kr have scalar-relativistic core potentials, and lighter ones no relativity.", "search": "The learned potential OrbMol-v2 searched each molecule's shapes, conformers and spins. It sought the path from random guesses with the bonds half made, and by drawing the free molecules together, and followed each saddle down on both sides. Isomers of one complex are taken to interconvert freely.", "structures": "The lowest few forms of each molecule and the lowest path's saddles were relaxed in ωB97X-D3(BJ), in def2-TZVP with def2-SVP on C and H. So were that path's intermediates, and the reactants' complex and the deepest one where the potential binds them by over 34 kJ/mol, in one whole spin. That functional also gave the harmonic vibrations (by finite differences), the dipoles, the Mayer bond orders and the Hirshfeld charges, whose free atoms are spherical, spin-restricted Hartree–Fock ones. A structure that is marked as repeated is ωB97X-V's instead, as are its vibrations.", "energies": "Single points on those structures in def2-TZVPD, with no counterpoise correction. ωB97M-V is the main method, and each molecule has the spin that is lowest in it. Open shells are unrestricted, and so is a singlet saddle, pair's complex or molecule with a partly filled d shell, where ωB97X-D3(BJ) finds that lower. Those states were tested for stability only in that functional, from which the others start. The d⁰ molecules of Cr, Ru and Os were tested too, unless a doubt says otherwise, but are taken as open shells only where all four functionals prefer that by 8 kJ/mol or more, since exact exchange favours it. Other singlet molecules are restricted and untested. r²SCAN has no exact exchange, and usually puts barriers too low. Spin–orbit coupling is left out, but for the levels of free O, OH and halogen atoms, which are from separate first-order PBE0 runs in our DFT code.", "thermal_terms": "Ideal gases at 1 bar, of rigid rotors with unscaled harmonic vibrations, each in one conformer. The entropy of modes under about 100 cm⁻¹ is damped by Grimme's formula. All the methods share these terms.", "rates": "Transition-state theory from the free reactants over each saddle, with Eckart's tunnelling. That is in series with their meeting, as hard spheres 5 Å across, and with the products' parting, by detailed balance with such a meeting (or for a single product, with its falling apart at kT/h). They're forward rates, in the limit of high pressure, with any complex in a steady state. An error of 10 kJ/mol changes one eightfold at 300 °C. The shared entropies' error can be tenfold too, and isn't in the spread."}, "known_errors": ["Against measurements on small molecules, ωB97M-V missed three of our five marks. Its reaction enthalpies are off by 7 kJ/mol on average (8%) in 27 cases with no transition metal, which passed, and by 20 (24%) in 14 with one, which missed. Its 16 rates of abstraction are off threefold on average, which passed. Its 12 other rates are off twentyfold, and their changes between like cases by 106%, which missed. The worst are its only two of transition metals: Ti(NMe2)4 with NH3 is ten million times too slow, for no known reason, and Fe(CO)4 with H2, which changes spin, 20,000 times too fast. Its 20 activation energies are off by 7 kJ/mol (42%), which missed. In that order CCSD(T), which lacks that Ti case, is off by 6%, 16%, elevenfold, eightfold and 21%. Four more cases have no calculated rate. Nearly all the rates are of silanes and germanes, and none is of Mo, W, Ru, Rh or Ir, nor of an exchange between centres, a silylation, an addition to an oxo or a transfer of O.", "In 47 random cases with a rate, most of them small, a separate search from other random starts gave one over ten times higher in 1 (2%), by 300,000 times, and over ten times lower in 2.", "DFT refines only the potential's lowest saddle for a stage, unless that fails. ", "No site's model was checked against a measurement on a surface. So a small difference between two sites may be chance."], "molecules": {"MoO2(acac)2": {"spin": "singlet", "charges_e": ["Mo +0.93"], "dipole_D": 7.13, "symmetry_number": 2}, "cyclo[NHSiH2NHSiH2]": {"spin": "singlet", "reacting_bonds": ["H–N 1.00 Å, order 0.96"], "dipole_D": 0.0, "symmetry_number": 4}, "MoO(cyclo[NSiH2NHSiH2])(acac)2(OH)": {"repeated": "So it was repeated in ωB97X-V, which gave any structure and vibrations here. ", "spin": "singlet", "reacting_bonds": ["Mo–N 1.91 Å, order 1.10", "H–O 1.02 Å, order 0.84"], "charges_e": ["Mo +0.98"], "dipole_D": 6.48, "symmetry_number": 1}}, "the_parted_bond_in_the_product": "H–N 3.57 Å, order 0.00", "reaction_enthalpy_at_298_K_kJ_mol": {"ωB97M-V": 21.1, "PW6B95-D3(BJ)": 14.4, "PBE0-D3(BJ)": 6.8, "r²SCAN-D4": 7.1, "range": "14.3 kJ/mol, 116% of their mean size", "signs": "agree"}, "of_which_zero_point_kJ_mol": -0.9, "reaction_entropy_at_298_K_J_mol_K": -177.1, "ωB97M-V_reaction_free_energy_at_1_bar_kJ_mol": {"100 °C": 88.1, "200 °C": 107.0, "300 °C": 125.8, "400 °C": 144.7}, "paths": [{"whole_spin": "singlet", "tries": 184, "path": "The lowest found. A lower one may exist.", "stages": [{"saddle_between": "the reactants' complex and the product, by descents on the potential, whose saddle is like this one", "imaginary_mode_cm-1": "1505i", "enthalpy_over_the_free_reactants_at_298_K_kJ_mol": {"ωB97M-V": 124.0, "PW6B95-D3(BJ)": 121.2, "PBE0-D3(BJ)": 116.8, "r²SCAN-D4": 103.2, "range": "20.8 kJ/mol, 18% of their mean size", "signs": "agree"}, "of_which_zero_point_kJ_mol": -4.2, "entropy_at_298_K_J_mol_K": -198.3, "parting": ["H–N 1.30 Å, order 0.37"], "forming": ["Mo–N 2.20 Å, order 0.66", "H–O 1.18 Å, order 0.53"], "charge_on_the_first_reactants_atoms_e": 0.08, "structure_Å": "Mo 0.00 0.00 0.00; C 2.70 -1.54 -3.14; H 2.03 -1.49 -4.01; H 3.40 -2.38 -3.26; H 3.26 -0.59 -3.10; C 1.87 -1.66 -1.89; O 1.03 -0.72 -1.70; C 2.01 -2.76 -1.03; H 2.74 -3.53 -1.25; C 1.03 -2.97 -0.05; C 0.95 -4.27 0.70; H 1.05 -4.07 1.78; H -0.05 -4.71 0.54; H 1.72 -4.98 0.38; O 0.13 -2.12 0.25; C 2.14 3.07 -2.36; H 1.57 2.82 -3.27; H 1.69 3.97 -1.92; H 3.19 3.28 -2.63; C 2.01 1.94 -1.38; O 0.81 1.65 -1.07; C 3.16 1.33 -0.84; H 4.14 1.66 -1.20; C 3.10 0.43 0.23; C 4.36 -0.10 0.85; H 4.34 -1.20 0.79; H 4.37 0.16 1.92; H 5.27 0.28 0.37; O 2.01 0.03 0.75; O -1.38 0.11 -0.92; O -0.63 -0.37 1.64; N -0.47 1.85 1.10; H -0.77 0.79 1.78; Si -1.52 3.09 0.44; H -2.87 3.11 1.06; H -1.69 3.06 -1.04; N -0.42 4.28 1.04; H -0.48 5.28 1.16; Si 0.63 3.07 1.71; H 0.74 3.07 3.19; H 2.01 3.06 1.16"}], "lowest_complexes_found": [{"what": "the reactants' complex", "enthalpy_over_the_free_reactants_at_298_K_kJ_mol": {"ωB97M-V": -32.4, "PW6B95-D3(BJ)": -35.6, "PBE0-D3(BJ)": -34.8, "r²SCAN-D4": -32.7, "range": "3.2 kJ/mol, 9% of their mean size", "signs": "agree"}, "entropy_at_298_K_J_mol_K": -168.5, "parting": ["H–N 1.01 Å, order 0.93"], "forming": ["Mo–N 3.92 Å, order 0.00", "H–O 2.14 Å, order 0.03"], "charge_on_the_first_reactants_atoms_e": 0.1}]}], "rates": {"°C": [100, 200, 300, 400], "log10_rate_constant_cm3_per_molecule_and_s": {"ωB97M-V": [-33.4, -30.0, -27.6, -25.9], "PW6B95-D3(BJ)": [-33.0, -29.6, -27.4, -25.7], "PBE0-D3(BJ)": [-32.4, -29.2, -27.0, -25.4], "r²SCAN-D4": [-30.5, -27.7, -25.7, -24.3], "range": [2.9, 2.3, 1.9, 1.6]}, "ωB97M-V_log10_chance_per_collision": [-23.8, -20.4, -18.1, -16.5], "ωB97M-V_limited_at_300_°C_by": "a saddle", "ωB97M-V_tunnelling_factor_at_the_highest_saddle": [6.6, 2.8, 2.0, 1.6]}, "doubts": ["Some of these results are doubtful; see the notes after them."], "notes_on_the_results": {"doubts": ["cyclo[NHSiH2NHSiH2] has an imaginary mode, of 164i cm⁻¹, which is counted as real. A lower structure may lie near."]}, "run_times": ["search over shapes, conformers and spins, with the learned potential OrbMol-v2, 2 runs (31 to 41 atoms): 189 to 890 s each on 16 vCPUs (AMD EPYC).", "ωB97X-D3(BJ) relaxations and vibrations, and single points in four functionals, in PySCF, 2 runs (31 to 41 atoms): 3,719 to 18,306 s each on 32 vCPUs (AMD EPYC).", "search over shapes, conformers and spins, with the learned potential OrbMol-v2 (10 atoms): 28 s on 4 vCPUs (AMD EPYC).", "ωB97X-D3(BJ) relaxations and vibrations, and single points in four functionals, in PySCF (10 atoms): 187 s on 8 vCPUs (AMD EPYC).", "search for a reaction's path, with the learned potential OrbMol-v2, 2 runs (41 atoms): 2,267 to 2,290 s each on 16 vCPUs (AMD EPYC).", "ωB97X-D3(BJ) saddle search and vibrations, and single points in four functionals, in PySCF (41 atoms): 13,792 s on 32 vCPUs (AMD EPYC).", "ωB97X-D3(BJ) relaxation of a complex, its vibrations, and single points in four functionals, in PySCF (41 atoms): 16,236 s on 32 vCPUs (AMD EPYC).", "ωB97X-V relaxations and vibrations, and single points in four functionals, in PySCF (41 atoms): 25,064 s on 32 vCPUs (AMD EPYC)."]}